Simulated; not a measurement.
{"title": "Electromigration barriers: the Si interstitial in Mo5Si3", "crystal": {"formula": "Mo5Si3", "structure": "W5Si3 type", "space group": "I4/mcm (140)", "r²SCAN conventional cell's edges in Å, and its angles": [9.641, 9.641, 4.894, 90.0, 90.0, 90.0]}, "method": "Plane-wave PAW DFT in our DFT code, in a periodic cell of 128 sites, at the perfect crystal's lattice at 0 K, with no spin–orbit coupling or zero-point energy. The learned potential PET-MAD proposed the starting structures, and gives none of the values. Structures and vibrations are r²SCAN's, without spin, with 0.25 eV of Gaussian smearing and k-points about 0.23 Å⁻¹ apart. Energies are single points on an interpolated mesh that is three times as fine, extrapolated from 0.15 eV of smearing to none, each with a search for lower electronic and magnetic states at 0.33 Å⁻¹. PBEsol and RPBE take those structures, scaled to their own volumes of the crystal. The smooth cutoff's middle is 450 eV in r²SCAN and 360 eV in the others. Each energy is corrected to zero pressure, by r²SCAN's stress and bulk modulus.", "lab_check": "This method missed its lab check. The main method differed from the measured values of 12 energies of vacancies' formation and migration by 12% on average; 5 elements' activation energies of self-diffusion by 3% on average; 5 elements' diffusion coefficients at high temperatures by a factor of 6.9 on average (all too low); 7 tracers' activation energies in compounds by 27% on average (5 too high); and 4 tracers' diffusion coefficients in compounds by a factor of 110 on average (all too low). Those are in Al, Co, Cu, Mo, MoSi2, Ni2Si, Ni3Al, NiAl, TiAl and W, and we found no firm value for Ru, Rh or Ir. Only the compounds' tracers were outside our limits. Compounds were taken as exactly stoichiometric, though a slight excess of one element can move their energies by more than these misses.", "our_tests": "In r²SCAN, in five or six crystals of high symmetry, cells of over twice the size moved 24 single defects' formation energies by 2% on average (0.13 eV at most), and 10 vacancies' barriers by 2% (0.08 eV). One of those cells' 9 searches for an interstitial missed its lowest form, by 0.2 eV. Denser k-points moved such energies by under 1% on average, and prefactors by up to threefold. A second search, on another potential, repeated 20 of 20 defects' barriers, and VASP's single points differed on 13 by under 1% on average (0.04 eV at most). A search can still miss a lower form or route. ", "about": "As this defect travels it carries 1 Si atom with it. A migration barrier is the highest saddle of the lowest route found on which the defect advances without end, over the lowest form that has the same atoms, which needn't lie on that route. How much it carries depends on its number too, so the activation energy adds its formation energy, with atoms taken from or given to the bulk. That is an effective energy at 300 °C, with the chemical potentials that the bulk's single defects set at the exact composition. Rates are from classical harmonic transition-state theory, with the forms in equilibrium with each other, and are poor for barriers under about 0.15 eV. All methods use r²SCAN's vibrations of all the free atoms, in which any mode under 1.0 THz counts as that, but for a saddle's unstable one. Diffusion is that of a walk on the listed hops. A hop with no prefactor of its own takes that of r²SCAN's limiting one, and a form with no vibrations of its own takes the entropy of r²SCAN's lowest. The walk's count of parallel paths can be threefold off. The temperatures stand for a working chip, an accelerated test and the hottest step in making its wiring, at zero pressure. The current's force isn't calculated here. Lengths are in Å, volumes in Å³, charges in e and moments in μB. Bader charges are rough, and are left out where the program found their basins unstable.", "search": {"about": "The potential tried the extra atom's hops, alone and in exchange with a neighbour. The defect could have at most two further misplaced atoms or empty sites, within about 5 Å. It sought no saddle over 7 eV. r²SCAN screened the likely hops by single points, and refined the lowest routes by climbing-image elastic bands.", "on the potential": {"forms": 7, "elastic bands": 90}, "in r²SCAN": {"single points": 8, "relaxations": 3, "elastic bands": 4}}, "effective formation energy of its lowest form, eV": {"r²SCAN": 4.94, "PBEsol": 4.74, "RPBE": 4.69, "spread": "0.26 eV, or 5% of their mean size"}, "supercell": [[9.6412, -9.6412, 0.0], [-9.6412, -9.6412, 0.0], [9.6412, 0.0, -9.7875]], "perfect crystal, in r²SCAN": {"Si": {"mean Bader charge": -0.55, "mean Bader volume": 13.82}, "Mo": {"mean Bader charge": 0.33, "mean Bader volume": 14.42}}, "forms, with energies over each method's lowest": [{"form": 1, "energy, eV": {"r²SCAN": 0.0, "PBEsol": 0.0, "RPBE": 0.0}, "in r²SCAN": {"parts": [{"part": "Si interstitial", "neighbours": {"Si": "1 at 2.10, 1 at 2.51", "Mo": "2 at 2.28, 1 at 2.48, 2 at 2.57, 2 at 2.74"}, "Bader charge": 0.14, "Bader volume": 10.7}], "dumbbell": "Si and Si share Si's site, 2.10 Å apart along about ⟨001⟩.", "other atoms far off any site, with that distance": [["Si", 1.07]], "structure": {"elements, in order": "Si49Mo80", "positions": [[6.4397, -11.2455, -4.894], [-1.6093, -6.43, -4.8918], [6.4307, -8.0311, -7.3383], [8.0506, -12.858, -7.3466], [4.8365, -14.4628, -3.6888], [4.8597, -14.5475, -6.1731], [1.6206, -6.4828, -2.4469], [3.0603, -11.4015, -1.3988], [1.6074, -3.2132, -4.878], [3.2163, -8.0221, -4.8939], [-0.001, -9.6253, -1.205], [-0.0009, -9.6252, -3.6888], [6.4409, -1.6087, -4.8662], [8.0378, -6.424, -4.8663], [6.4306, -17.6724, -7.3431], [8.0506, -3.2168, -7.3347], [4.822, -4.8295, -3.6603], [4.8225, -4.8368, -6.0849], [6.4397, -11.2455, 0.0001], [-1.6093, -6.4299, -0.0021], [6.4181, -8.0437, -2.4469], [7.9791, -12.8413, -2.4469], [4.8597, -4.9062, -8.5083], [4.8366, -14.4628, -1.205], [1.6124, -16.0623, -2.4469], [3.2041, -1.6165, -2.4469], [1.6358, -12.8262, -4.9946], [12.8532, -8.021, -4.8662], [9.6324, -9.6398, -1.2335], [9.6324, -9.6398, -3.6603], [11.2451, -6.4112, -7.3348], [12.8444, -11.2586, -7.2902], [1.6074, -3.2132, -0.0158], [3.2163, -8.0221, 0.0001], [9.6251, -9.6393, -6.0848], [9.5556, -9.6021, -8.5083], [-3.2004, -11.2499, -0.0277], [-1.6034, -16.0653, -0.0276], [-3.2044, -8.025, -2.4469], [-1.6006, -12.8495, -2.4469], [4.8225, -14.478, -8.5965], [4.822, -4.8295, -1.2335], [1.6038, -6.4111, -7.3466], [3.2032, -11.2586, -7.3911], [1.6356, -12.8261, 0.1007], [-6.4293, -8.0209, -0.0276], [-0.0856, -9.6021, -6.1731], [-0.0161, -9.6393, -8.5965], [3.0602, -11.4014, -3.495], [12.3101, -13.7326, -7.2948], [5.6172, -12.3099, -7.4522], [8.8899, -11.8064, -4.882], [10.3705, -11.7929, -7.2947], [7.4663, -10.3976, -7.3377], [6.9833, -13.7228, -4.898], [4.2152, -12.4195, -5.1761], [9.6376, -14.4653, -6.1109], [4.8206, -9.6412, -6.1468], [-2.667, -5.5558, -2.447], [7.4766, -8.8986, -4.8871], [0.7391, -7.4785, -4.8981], [4.0885, -6.9912, -2.4469], [5.5633, -6.9852, -4.8871], [2.6553, -5.5718, -4.8819], [2.1879, -9.0247, -2.4469], [-0.7353, -7.4876, -2.4469], [4.8098, -9.6521, -3.676], [-0.0039, -4.8246, -3.6594], [11.7984, -10.3842, -4.8655], [2.6689, -13.7326, -7.3866], [5.6173, -2.6686, -7.229], [-0.7414, -11.7857, -4.916], [0.7292, -11.7929, -7.3866], [7.4664, -0.7563, -7.3434], [6.99, -4.0872, -4.8736], [4.0776, -2.6634, -4.8654], [9.6442, -4.8175, -6.1144], [14.4573, -9.6457, -6.1001], [2.0423, -10.2467, 0.2824], [2.6563, -4.0918, -2.4469], [5.4375, -12.2739, -2.4469], [-0.7512, -2.1652, -0.0119], [0.7288, -2.1643, -2.4469], [7.4707, -10.3734, -2.4469], [-2.6579, -4.0815, 0.0043], [4.2151, -12.4195, 0.2823], [-0.0039, -4.8245, -1.2344], [4.8097, -9.6521, -1.2179], [6.9921, -5.5679, -2.447], [-2.1725, -8.8889, -4.8852], [10.3746, -7.4719, -4.8736], [4.0809, -16.615, -2.4469], [5.573, -16.6343, -4.8852], [2.676, -15.2034, -4.9162], [2.1546, -18.5297, -2.4469], [8.8941, -7.4698, -2.4469], [-4.8205, -9.6411, -3.6628], [0.0366, -14.4252, -3.6769], [6.9933, -5.5656, -7.314], [7.4766, -8.8987, -0.0067], [0.7391, -7.4785, 0.0042], [13.7054, -6.9955, -7.3435], [5.5632, -6.9853, -0.0067], [2.6554, -5.5719, -0.0119], [11.7932, -8.8446, -7.2291], [8.8963, -7.4685, -7.3139], [14.4618, -9.6413, -8.5345], [9.6377, -4.8241, -8.5704], [-7.484, -10.3842, -0.0284], [2.7042, -13.7229, -2.4468], [-4.0679, -12.3073, -2.4469], [-0.7415, -11.7857, 0.0224], [0.7384, -11.7578, -2.4471], [-2.1533, -10.3808, -2.4469], [-2.6513, -13.7285, -0.0202], [-5.5636, -12.3046, -0.0284], [0.0366, -14.4252, -1.217], [-4.8205, -9.6411, -1.231], [6.9932, -15.2068, -7.3674], [-2.1725, -8.8888, -0.0086], [0.7334, -17.1131, -0.0202], [4.0642, -6.9954, -7.3379], [-4.0682, -6.9931, -0.0086], [2.676, -15.2033, 0.0222], [2.152, -8.8445, -7.4524], [8.8962, -17.1097, -7.3674], [4.8161, -9.6457, -8.5812], [9.6442, -14.4588, -8.5669], [2.0424, -10.2467, -5.1763]]}}}, {"form": 2, "energy, eV": {"r²SCAN": 0.36, "PBEsol": 0.33, "RPBE": 0.24}, "in r²SCAN": {"parts": [{"part": "Si interstitial", "neighbours": {"Si": "1 at 2.29, 2 at 2.70", "Mo": "1 at 2.35, 2 at 2.44, 1 at 2.53, 1 at 2.55, 2 at 2.70"}}], "dumbbell": "Si and Mo share Mo's site, 2.35 Å apart along about ⟨110⟩.", "other atoms far off any site, with that distance": [["Mo", 1.34], ["Si", 0.8]]}}], "hops, with energies likewise": [{"hop": 1, "from form": 1, "to form": 1, "moves": ["Si goes 1.87 Å along about ⟨221⟩"], "saddle, eV": {"r²SCAN": 0.22, "PBEsol": 0.21, "RPBE": 0.17}, "r²SCAN Vineyard prefactor from form 1, THz": 0.59}, {"hop": 2, "from form": 2, "to form": 1, "moves": ["Si goes 1.5 Å along about ⟨221⟩", "Mo goes 1.36 Å along about ⟨110⟩, from off the sites to Mo's site"], "saddle, eV": {"r²SCAN": 0.5, "PBEsol": 0.43, "RPBE": 0.36}}, {"hop": 3, "from form": 2, "to form": 2, "moves": ["Mo goes 1.9 Å along about ⟨010⟩", "Si goes 1.42 Å along about ⟨010⟩"], "saddle, eV": {"r²SCAN": 1.37, "PBEsol": 1.34, "RPBE": 1.18}, "r²SCAN Vineyard prefactor from form 1, THz": 5.4}], "directions": {"in the basal plane": {"the hops in one period of r²SCAN's route, each in some orientation and sense": [3, 3, 2, 1, 2], "limiting hop": {"r²SCAN": 3, "PBEsol": 3, "RPBE": 3}, "migration barrier, eV": {"r²SCAN": 1.37, "PBEsol": 1.34, "RPBE": 1.18, "spread": "0.19 eV, or 15% of their mean size"}, "activation energy, with its formation, eV": {"r²SCAN": 6.32, "PBEsol": 6.08, "RPBE": 5.86, "spread": "0.45 eV, or 7% of their mean size"}, "r²SCAN migration volume": 4.1, "rates": {"r²SCAN unstable mode, i THz": 1.4, "r²SCAN Vineyard prefactor from form 1, in the fixed cell, THz": 5.4, "prefactor with thermal expansion, as used, THz": 29.0, "log10 of the passages over one such saddle each way, per second, over the number of defects in the lowest form": {"100 °C": {"r²SCAN": -5.1, "PBEsol": -4.6, "RPBE": -2.4, "spread": 2.7}, "300 °C": {"r²SCAN": 1.4, "PBEsol": 1.7, "RPBE": 3.1, "spread": 1.7}, "400 °C": {"r²SCAN": 3.2, "PBEsol": 3.5, "RPBE": 4.6, "spread": 1.4}}}, "log10 of the defect's own diffusion coefficient at 300 °C, in cm²/s": {"r²SCAN": -13.2, "PBEsol": -12.9, "RPBE": -11.5}, "limiting saddle, in r²SCAN": {"moving atoms": [{"element": "Mo", "off the straight line": 0.71, "neighbours": {"Mo": "2 at 2.36, 2 at 2.88", "Si": "1 at 2.37, 2 at 2.40"}, "Bader charge": -0.06, "Bader volume": 14.8}, {"element": "Si", "off the straight line": 0.0, "neighbours": {"Mo": "1 at 2.37, 4 at 2.48, 2 at 2.93", "Si": "2 at 2.39"}, "Bader charge": -0.36, "Bader volume": 12.8}], "structure": {"elements, in order": "Si49Mo80", "positions": [[6.4227, -11.2418, -4.8993], [-1.5999, -6.4007, -4.9688], [6.3943, -8.0008, -7.3486], [7.9714, -12.7653, -7.1803], [4.8461, -14.4582, -3.7142], [4.8, -14.4512, -6.1266], [1.6002, -6.4292, -2.4279], [3.1799, -11.2587, -2.4503], [1.5739, -3.202, -4.7237], [3.1798, -8.0236, -4.8903], [-0.0191, -9.641, -1.225], [-0.0278, -9.6412, -3.6703], [6.4464, -1.5918, -4.9139], [8.0185, -6.4321, -4.8974], [6.4371, -17.6585, -7.3649], [8.0221, -3.2125, -7.3457], [4.8461, -4.8242, -3.6264], [4.9188, -4.8483, -6.0608], [6.3944, -11.2816, 0.0081], [-1.6192, -6.4287, 0.0051], [6.4228, -8.0406, -2.4413], [8.0185, -12.8504, -2.4432], [4.6986, -4.8206, -8.564], [4.9188, -14.4341, -1.2798], [1.574, -16.0804, -2.6168], [3.2042, -1.5943, -2.4241], [1.6002, -12.8532, -4.9127], [12.8455, -8.047, -4.9165], [9.6432, -9.6249, -1.2226], [9.6662, -9.6412, -3.6703], [11.2317, -6.4227, -7.3564], [12.8546, -11.1408, -7.423], [1.5905, -3.2184, 0.0158], [3.2036, -8.0219, 0.0019], [9.6432, -9.6575, -6.1181], [9.6309, -9.6345, -8.5628], [-3.2042, -11.2651, 0.0243], [-1.67, -16.1585, -0.1608], [-3.195, -8.0493, -2.4268], [-1.5998, -12.8817, -2.3719], [4.7993, -14.4618, -8.564], [4.8001, -4.8312, -1.214], [1.6228, -6.5761, -6.9212], [3.2036, -11.2605, -7.3426], [1.6228, -12.7065, -0.4191], [-6.428, -8.1415, 0.0823], [-0.0191, -9.6414, -6.1156], [-0.0103, -9.6479, -8.5653], [-0.7097, 4.8201, 1.2235], [2.1471, -10.3876, -4.8888], [12.4859, -13.4368, -6.7967], [5.5364, -12.3025, -7.3411], [8.8977, -11.777, -4.8575], [10.3513, -11.7972, -7.371], [7.4709, -10.3302, -7.3232], [6.9676, -13.7062, -4.8709], [4.0698, -12.292, -4.9199], [9.6685, -14.3946, -6.1946], [4.8058, -9.6207, -6.11], [-2.6382, -5.5827, -2.4753], [7.4863, -8.9003, -4.8808], [0.6847, -7.5153, -4.8154], [4.0698, -6.9904, -2.4207], [5.5543, -6.999, -4.881], [2.7075, -5.5673, -4.7447], [2.1471, -8.8948, -2.4518], [-0.7575, -7.4817, -2.4209], [4.802, -9.6412, -3.6703], [-0.0221, -4.8405, -3.6776], [11.8159, -10.4053, -4.9069], [2.6385, -13.7184, -7.3485], [5.5717, -2.6645, -7.3259], [-0.7574, -11.8007, -4.9196], [0.7237, -11.805, -7.3415], [7.4829, -0.7308, -7.3411], [7.003, -4.0585, -4.8653], [4.1568, -2.6515, -4.7749], [9.6234, -4.8222, -6.1094], [14.4709, -9.6289, -6.1201], [2.1372, -10.3157, -0.0198], [2.6585, -4.0599, -2.3884], [5.5544, -12.2834, -2.4596], [-0.7585, -2.1554, -0.0049], [0.7335, -2.1502, -2.4134], [7.4863, -10.3821, -2.4598], [-2.6768, -4.0814, 0.019], [4.0142, -12.3758, 0.0253], [-0.0179, -4.819, -1.2312], [4.8058, -9.6617, -1.2307], [6.9676, -5.5762, -2.4697], [-2.1631, -8.8858, -4.8945], [10.3749, -7.491, -4.9273], [4.1566, -16.631, -2.5657], [5.583, -16.6268, -4.9317], [2.6585, -15.2226, -4.9521], [2.1747, -18.5184, -2.4339], [8.8978, -7.5055, -2.4832], [-4.8115, -9.6413, -3.6703], [-0.022, -14.4419, -3.663], [6.9644, -5.5598, -7.3596], [7.4709, -8.9522, -0.0175], [0.7237, -7.4775, 0.0009], [13.7098, -6.9756, -7.3495], [5.5363, -6.9799, 0.0005], [2.6385, -5.564, 0.0079], [11.7719, -8.8704, -7.3415], [8.8827, -7.4858, -7.3357], [14.4751, -9.6238, -8.5795], [9.6233, -4.8206, -8.564], [-7.5106, -10.412, 0.0008], [2.7075, -13.715, -2.5959], [-4.0583, -12.2968, -2.4089], [-0.7469, -11.7885, 0.0257], [0.6847, -11.7671, -2.5251], [-2.1631, -10.3966, -2.446], [-2.7201, -13.7414, -0.0347], [-5.5726, -12.3068, 0.0089], [0.0274, -14.529, -1.1459], [-4.8116, -9.6535, -1.2205], [6.921, -15.1822, -7.3058], [-2.1584, -8.9103, 0.0005], [0.71, -17.1265, 0.0305], [4.0141, -6.9065, -7.366], [-4.0696, -6.9767, -0.0148], [2.8447, -15.4865, -0.5437], [2.1372, -8.9668, -7.3208], [8.8945, -17.1352, -7.3664], [4.8338, -9.6585, -8.5486], [11.3026, -14.4619, -8.5638]]}}}, "along c": {"the hops in one period of r²SCAN's route, each in some orientation and sense": [1, 1], "limiting hop": {"r²SCAN": 1, "PBEsol": 1, "RPBE": 1}, "migration barrier, eV": {"r²SCAN": 0.22, "PBEsol": 0.21, "RPBE": 0.17, "spread": "0.05 eV, or 25% of their mean size"}, "activation energy, with its formation, eV": {"r²SCAN": 5.17, "PBEsol": 4.95, "RPBE": 4.86, "spread": "0.31 eV, or 6% of their mean size"}, "r²SCAN migration volume": 1.1, "rates": {"r²SCAN unstable mode, i THz": 1.4, "r²SCAN Vineyard prefactor from form 1, in the fixed cell, THz": 0.59, "prefactor with thermal expansion, as used, THz": 0.91, "log10 of the passages over one such saddle each way, per second, over the number of defects in the lowest form": {"100 °C": {"r²SCAN": 8.9, "PBEsol": 9.1, "RPBE": 9.6, "spread": 0.7}, "300 °C": {"r²SCAN": 10.0, "PBEsol": 10.1, "RPBE": 10.4, "spread": 0.4}, "400 °C": {"r²SCAN": 10.3, "PBEsol": 10.4, "RPBE": 10.7, "spread": 0.4}}}, "log10 of the defect's own diffusion coefficient at 300 °C, in cm²/s": {"r²SCAN": -5.2, "PBEsol": -5.1, "RPBE": -4.8}, "limiting saddle, in r²SCAN": {"moving atoms": [{"element": "Si", "off the straight line": 0.56, "neighbours": {"Si": "1 at 2.19, 1 at 2.29, 1 at 2.76", "Mo": "1 at 2.24, 1 at 2.30, 1 at 2.49, 1 at 2.55, 1 at 2.67"}}], "structure": {"elements, in order": "Si49Mo80", "positions": [[6.3976, -11.2587, -4.8926], [-1.6116, -6.441, -4.8863], [6.4282, -8.0295, -7.3414], [8.0133, -12.8664, -7.2752], [4.8024, -14.4503, -3.6672], [4.8244, -14.478, -6.1272], [1.6322, -6.4977, -2.4693], [3.2818, -11.2817, -1.9991], [1.6166, -3.2054, -4.8796], [3.2495, -7.9754, -4.8309], [-0.0328, -9.5608, -1.1595], [0.0674, -9.7038, -3.6592], [6.5053, -1.633, -4.8732], [8.059, -6.4101, -4.82], [6.4482, -17.6804, -7.3165], [8.041, -3.2212, -7.3422], [4.829, -4.8242, -3.6721], [4.8328, -4.8257, -6.1057], [6.4355, -11.249, 0.0067], [-1.6058, -6.4449, -0.0209], [6.4287, -8.0447, -2.4945], [8.0309, -12.8629, -2.4562], [4.8385, -4.8406, -8.5415], [4.8442, -14.4678, -1.2048], [1.6147, -16.0381, -2.4469], [3.2088, -1.6116, -2.4585], [1.6661, -12.9363, -5.5777], [12.8649, -8.0242, -4.8886], [9.6449, -9.6294, -1.2462], [9.6409, -9.6367, -3.6687], [11.2501, -6.4463, -7.353], [12.862, -11.2561, -7.302], [1.6179, -3.2145, -0.0384], [3.2207, -8.0501, -0.0055], [9.6341, -9.6372, -6.0912], [9.622, -9.6173, -8.5086], [-3.25, -11.2487, 0.0049], [-1.6103, -16.0721, 0.0035], [-3.2036, -8.0282, -2.4499], [-1.6699, -12.8897, -2.5107], [4.8722, -14.4892, -8.5932], [4.8345, -4.8285, -1.2392], [1.6097, -6.4025, -7.3372], [3.1947, -11.2916, -7.4271], [1.6429, -12.8473, 0.1039], [-6.417, -8.019, -0.0426], [-0.0454, -9.6188, -6.166], [-0.0202, -9.6075, -8.6148], [1.8581, -11.8093, -3.7089], [12.3119, -13.7175, -7.3056], [5.5623, -12.3055, -7.3529], [8.8842, -11.7998, -4.8734], [10.3846, -11.8001, -7.2763], [7.4652, -10.3825, -7.3048], [6.9698, -13.7172, -4.8828], [4.0435, -12.3406, -4.9126], [9.6433, -14.4675, -6.1007], [4.803, -9.6259, -6.1299], [-2.6607, -5.5735, -2.452], [7.4727, -8.9014, -4.8783], [0.7589, -7.4975, -4.9089], [4.1043, -6.9869, -2.4446], [5.5873, -6.9856, -4.896], [2.6637, -5.5577, -4.891], [2.1532, -9.0419, -2.4587], [-0.7362, -7.4988, -2.4698], [4.755, -9.7097, -3.6532], [0.0114, -4.8343, -3.6717], [11.8032, -10.3755, -4.8754], [2.7332, -13.8159, -7.518], [5.5931, -2.6667, -7.3048], [-0.5536, -11.8078, -4.8649], [0.6803, -11.7543, -7.5145], [7.488, -0.7605, -7.3435], [6.9894, -4.0987, -4.9049], [4.0934, -2.6546, -4.8853], [9.5915, -4.8863, -6.1559], [14.4834, -9.6531, -6.0975], [2.133, -10.3479, 0.1323], [2.6585, -4.0891, -2.4565], [5.5864, -12.3067, -2.4391], [-0.7623, -2.1602, -0.0575], [0.7414, -2.1599, -2.4623], [7.4867, -10.3733, -2.4475], [-2.6521, -4.0799, -0.0074], [4.1331, -12.3343, 0.1043], [0.0151, -4.836, -1.2422], [4.8701, -9.6049, -1.194], [6.9959, -5.5731, -2.4505], [-2.1273, -8.9161, -4.8671], [10.3736, -7.482, -4.8943], [4.0724, -16.6103, -2.4496], [5.5739, -16.6221, -4.8872], [2.6609, -15.2202, -4.8984], [2.164, -18.5226, -2.4624], [8.917, -7.4666, -2.4596], [-4.8027, -9.6491, -3.6688], [0.1255, -14.3345, -3.6961], [6.9778, -5.5756, -7.3535], [7.4883, -8.8967, -0.0069], [0.7673, -7.4779, 0.0069], [13.7315, -6.9912, -7.3365], [5.5763, -6.9845, 0.0008], [2.6749, -5.6038, -0.0614], [11.8092, -8.89, -7.3003], [8.8939, -7.4876, -7.3382], [14.4779, -9.636, -8.536], [9.637, -4.834, -8.6009], [-7.4796, -10.3808, -0.0536], [2.7153, -13.7203, -2.3691], [-4.0842, -12.2997, -2.4484], [-0.8349, -11.7841, 0.2094], [0.4636, -11.7955, -1.9556], [-2.1436, -10.3965, -2.4222], [-2.6654, -13.715, 0.0217], [-5.562, -12.3135, -0.0323], [-0.0185, -14.442, -1.2028], [-4.8167, -9.6385, -1.2342], [6.9812, -15.2172, -7.3241], [-2.1762, -8.9041, 0.0202], [0.7493, -17.1059, -0.0177], [4.0784, -6.9712, -7.3508], [-4.0727, -6.9756, -0.004], [2.6646, -15.2132, 0.0355], [2.1496, -8.8305, -7.4984], [8.9044, -17.1118, -7.3466], [4.8112, -9.6339, -8.5671], [9.6298, -14.4564, -8.551], [2.1836, -10.1534, -5.2784]]}}}}, "for reference, copper's vacancy, calculated alike": {"migration barrier, eV": {"r²SCAN": 0.81, "PBEsol": 0.82, "RPBE": 0.69}, "activation energy, with its formation, eV": {"r²SCAN": 1.96, "PBEsol": 2.07, "RPBE": 1.68}}, "run_times": ["r²SCAN relaxation of the crystal, and its stresses in each functional, in our DFT code (16 atoms): 428 s on 16 vCPUs (AMD EPYC).", "r²SCAN relaxation in our DFT code, 4 runs (128 to 129 atoms): 9 to 15 s each on one H200.", "r²SCAN single point, with a search for lower electronic states, in our DFT code, 6 runs (128 to 129 atoms): 22 to 29 s each on one H200.", "PBEsol single point, with a search for lower electronic states, in our DFT code, 6 runs (128 to 129 atoms): 13 to 19 s each on one H200.", "RPBE single point, with a search for lower electronic states, in our DFT code, 6 runs (128 to 129 atoms): 14 to 19 s each on one H200.", "r²SCAN vibrations in our DFT code, 4 runs (128 to 129 atoms): 22 to 681 s each on one H200.", "search for forms and paths on a learned potential (129 atoms): 1,079 s on 16 vCPUs (AMD EPYC).", "r²SCAN single points on proposed structures in our DFT code, 2 runs (129 atoms): 9 to 15 s each on one H200.", "r²SCAN climbing-image elastic band in our DFT code, 4 runs (129 atoms): 32 to 57 s each on one H200.", "r²SCAN vibrations, for some of the atoms, in our DFT code, 9 runs (129 atoms): 3,836 to 17,532 s each on 16 vCPUs (AMD EPYC, Intel Xeon, Intel Xeon 6975P-C, Intel Xeon Platinum 8259CL, Intel Xeon Platinum 8488C)."]}